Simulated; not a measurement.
{"reaction": "Rh(C2H4)2Cp + CH3C(O)OH → Rh(CH3C(O)O)(C2H4)2 + CpH", "what": "Protolysis in the gas: the CH3C(O)O of CH3C(O)OH takes the place of Cp on Rh, and that leaves with its H.", "abbreviations": {"CpH": "cyclopentadiene, C5H6", "Cp": "cyclopentadienyl, C5H5", "CH3C(O)O": "acetate"}, "about": "One reaction of two uncharged molecules in the gas. The first is a precursor for atomic layer or chemical vapour deposition, a fragment of one or the product of its earlier exchanges, and the other a co-reactant, etchant, by-product or radical that it may meet. Such reactions run where doses overlap, and are only analogues of those on a surface. The reaction was listed by rule, so the same pair may react faster in another way, and its molecules may never have been made. Each is taken as a monomer, though some, such as BH3 and many of Al's, dimerise. Formulas show which atoms are joined, and no multiple bonds.", "method": {"program": "PySCF 2.15.1, in Gaussian basis sets with density fitting. Elements beyond Kr have scalar-relativistic core potentials, and lighter ones no relativity.", "search": "The learned potential OrbMol-v2 searched each molecule's shapes, conformers and spins. It sought the path from random guesses with the bonds half made, and by drawing the free molecules together, and followed each saddle down on both sides. Isomers of one complex are taken to interconvert freely.", "structures": "The lowest few forms of each molecule and the lowest path's saddles were relaxed in ωB97X-D3(BJ), in def2-TZVP with def2-SVP on C and H. So were that path's intermediates, and the reactants' complex and the deepest one where the potential binds them by over 34 kJ/mol, in one whole spin. That functional also gave the harmonic vibrations (by finite differences), the dipoles, the Mayer bond orders and the Hirshfeld charges, whose free atoms are spherical, spin-restricted Hartree–Fock ones.", "energies": "Single points on those structures in def2-TZVPD, with no counterpoise correction. ωB97M-V is the main method, and each molecule has the spin that is lowest in it. Open shells are unrestricted, and so is a singlet saddle, pair's complex or molecule with a partly filled d shell, where ωB97X-D3(BJ) finds that lower. Those states were tested for stability only in that functional, from which the others start. The d⁰ molecules of Cr, Ru and Os were tested too, unless a doubt says otherwise, but are taken as open shells only where all four functionals prefer that by 8 kJ/mol or more, since exact exchange favours it. Other singlet molecules are restricted and untested. r²SCAN has no exact exchange, and usually puts barriers too low. Spin–orbit coupling is left out, but for the levels of free O, OH and halogen atoms, which are from separate first-order PBE0 runs in our DFT code.", "thermal_terms": "Ideal gases at 1 bar, of rigid rotors with unscaled harmonic vibrations, each in one conformer. The entropy of modes under about 100 cm⁻¹ is damped by Grimme's formula. All the methods share these terms.", "rates": "Transition-state theory from the free reactants over each saddle, with Eckart's tunnelling. That is in series with their meeting, as hard spheres 5 Å across, and with the products' parting, by detailed balance with such a meeting (or for a single product, with its falling apart at kT/h). They're forward rates, in the limit of high pressure, with any complex in a steady state. An error of 10 kJ/mol changes one eightfold at 300 °C. The shared entropies' error can be tenfold too, and isn't in the spread."}, "known_errors": ["Against measurements on small molecules, ωB97M-V missed three of our five marks. Its reaction enthalpies are off by 7 kJ/mol on average (8%) in 27 cases with no transition metal, which passed, and by 20 (24%) in 14 with one, which missed. Its 16 rates of abstraction are off threefold on average, which passed. Its 12 other rates are off twentyfold, and their changes between like cases by 106%, which missed. The worst are its only two of transition metals: Ti(NMe2)4 with NH3 is ten million times too slow, for no known reason, and Fe(CO)4 with H2, which changes spin, 20,000 times too fast. Its 20 activation energies are off by 7 kJ/mol (42%), which missed. In that order CCSD(T), which lacks that Ti case, is off by 6%, 16%, elevenfold, eightfold and 21%. Four more cases have no calculated rate. Nearly all the rates are of silanes and germanes, and none is of Mo, W, Ru, Rh or Ir, nor of an exchange between centres, a silylation, an addition to an oxo or a transfer of O.", "In 47 random cases with a rate, most of them small, a separate search from other random starts gave one over ten times higher in 1 (2%), by 300,000 times, and over ten times lower in 2.", "DFT refines only the potential's lowest saddle for a stage, unless that fails. "], "molecules": {"Rh(C2H4)2Cp": {"spin": "singlet", "reacting_bonds": ["Rh–C 2.20 Å, order 0.46; summed over that group's 5 donor atoms, 1.83"], "charges_e": ["Rh +0.37"], "dipole_D": 0.59, "symmetry_number": 1}, "CH3C(O)OH": {"spin": "singlet", "reacting_bonds": ["H–O 0.97 Å, order 0.95"], "dipole_D": 1.77, "symmetry_number": 1}, "Rh(CH3C(O)O)(C2H4)2": {"spin": "singlet", "reacting_bonds": ["Rh–O 2.12 Å, order 0.40; summed over that group's 2 donor atoms, 0.81"], "charges_e": ["Rh +0.38"], "dipole_D": 0.66, "symmetry_number": 2}, "CpH": {"spin": "singlet", "reacting_bonds": ["H–C 1.11 Å, order 0.92"], "dipole_D": 0.49, "symmetry_number": 2}}, "reaction_enthalpy_at_298_K_kJ_mol": {"ωB97M-V": 74.2, "PW6B95-D3(BJ)": 78.0, "PBE0-D3(BJ)": 82.0, "r²SCAN-D4": 68.5, "range": "13.5 kJ/mol, 18% of their mean size", "signs": "agree"}, "of_which_zero_point_kJ_mol": -5.6, "reaction_entropy_at_298_K_J_mol_K": 3.7, "ωB97M-V_reaction_free_energy_at_1_bar_kJ_mol": {"100 °C": 73.2, "200 °C": 73.3, "300 °C": 73.6, "400 °C": 73.9}, "paths": [{"whole_spin": "singlet", "tries": 184, "path": "The lowest found. A lower one may exist.", "stages": [{"saddle_between": "the reactants' complex and the products' complex, by descents on the potential, whose saddle is like this one", "imaginary_mode_cm-1": "1517i", "enthalpy_over_the_free_reactants_at_298_K_kJ_mol": {"ωB97M-V": 110.7, "PW6B95-D3(BJ)": 109.0, "PBE0-D3(BJ)": 99.6, "r²SCAN-D4": 76.5, "range": "34.2 kJ/mol, 35% of their mean size", "signs": "agree"}, "of_which_zero_point_kJ_mol": -10.9, "entropy_at_298_K_J_mol_K": -188.3, "parting": ["Rh–C 2.30 Å, order 0.41; summed over that group's 5 donor atoms, 0.75", "H–O 1.26 Å, order 0.42"], "forming": ["Rh–O 2.11 Å, order 0.33; summed over that group's 2 donor atoms, 0.36", "H–C 1.40 Å, order 0.48"], "charge_on_the_first_reactants_atoms_e": 0.09, "structure_Å": "Rh 0.00 0.00 0.00; C 0.71 1.71 -0.99; H -0.09 2.44 -1.19; H 1.25 1.40 -1.89; C 1.30 1.64 0.27; H 2.32 1.27 0.39; H 0.97 2.30 1.07; C -1.37 0.92 1.32; H -0.97 1.83 1.78; H -1.66 0.13 2.02; C -1.90 0.96 0.03; H -1.93 1.89 -0.53; H -2.63 0.21 -0.28; C 1.37 -3.33 -0.48; H 1.04 -4.35 -0.67; C 1.67 -2.79 0.76; H 1.62 -3.32 1.72; C 2.02 -1.42 0.59; H 2.40 -0.77 1.38; C 1.87 -1.09 -0.78; H 2.38 -0.26 -1.28; C 1.41 -2.29 -1.47; H 1.63 -2.46 -2.53; C -2.89 -3.25 -0.23; H -2.55 -4.29 -0.10; H -3.38 -2.91 0.69; H -3.59 -3.23 -1.08; C -1.69 -2.40 -0.54; O -1.18 -1.70 0.38; O -1.22 -2.46 -1.73; H 0.02 -2.24 -1.63"}], "lowest_complexes_found": [{"what": "the reactants' complex", "enthalpy_over_the_free_reactants_at_298_K_kJ_mol": {"ωB97M-V": -35.5, "PW6B95-D3(BJ)": -33.5, "PBE0-D3(BJ)": -34.5, "r²SCAN-D4": -36.0, "range": "2.5 kJ/mol, 7% of their mean size", "signs": "agree"}, "entropy_at_298_K_J_mol_K": -171.9, "parting": ["Rh–C 2.19 Å, order 0.48; summed over that group's 5 donor atoms, 1.95", "H–O 0.99 Å, order 0.89"], "forming": ["Rh–O 3.49 Å, order 0.00", "H–C 2.69 Å, order 0.00"], "charge_on_the_first_reactants_atoms_e": 0.05}]}], "rates": {"°C": [100, 200, 300, 400], "log10_rate_constant_cm3_per_molecule_and_s": {"ωB97M-V": [-31.1, -27.9, -25.8, -24.3], "PW6B95-D3(BJ)": [-30.9, -27.8, -25.7, -24.1], "PBE0-D3(BJ)": [-29.7, -26.8, -24.8, -23.4], "r²SCAN-D4": [-26.6, -24.3, -22.8, -21.7], "range": [4.5, 3.6, 3.0, 2.6]}, "ωB97M-V_log10_chance_per_collision": [-21.6, -18.5, -16.4, -14.9], "ωB97M-V_limited_at_300_°C_by": "a saddle", "ωB97M-V_tunnelling_factor_at_the_highest_saddle": [5.1, 2.6, 1.9, 1.6]}, "doubts": ["Some of these results are doubtful; see the notes after them."], "notes_on_the_results": {"doubts": ["On the potential the singlet saddle's descent towards the reactants stops in a strained form, about 85 kJ/mol over them. The way between the two wasn't sought, so the barrier may be higher."]}, "run_times": ["search over shapes, conformers and spins, with the learned potential OrbMol-v2, 4 runs (8 to 23 atoms): 20 to 143 s each on 4 vCPUs (AMD EPYC, Intel Xeon).", "ωB97X-D3(BJ) relaxations and vibrations, and single points in four functionals, in PySCF, 2 runs (20 to 23 atoms): 2,689 to 3,163 s each on 8 vCPUs (AMD EPYC, Intel Xeon).", "ωB97X-D3(BJ) relaxations and vibrations, and single points in four functionals, in PySCF, 2 runs (8 to 11 atoms): 142 to 154 s each on 4 vCPUs (AMD EPYC).", "search for a reaction's path, with the learned potential OrbMol-v2, 2 runs (31 atoms): 1,485 to 1,852 s each on 16 vCPUs (Intel Xeon).", "ωB97X-D3(BJ) saddle search and vibrations, and single points in four functionals, in PySCF (31 atoms): 4,028 s on 16 vCPUs (Intel Xeon).", "ωB97X-D3(BJ) relaxation of a complex, its vibrations, and single points in four functionals, in PySCF (31 atoms): 5,758 s on 16 vCPUs (AMD EPYC)."]}